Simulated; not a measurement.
{"material": "amorphous Ge₃₄Si₁₉Se₃₇.₆Te₉.₄", "family": "chalcogenide glasses", "design": {"Ge": 34, "As": 0, "Sb": 0, "Si": 19, "Ga": 0, "chalcogens": {"Se": 80, "Te": 20}}, "nominal_atomic_percent": {"Ge": 34, "Si": 19, "Se": 37.6, "Te": 9.4}, "method": "One small cell of this glass, which a learned potential quenched from the melt. r²SCAN-D3 in the DFT code relaxed the atoms without spin, in a cell whose volume the potential had set, and HSE06 was run on the result. A gap lies between a cell's highest filled and lowest empty levels at Γ. The gap without tail states leaves about four orbitals per hundred atoms out of each band. The formation energy is from the elements' crystals, with no correction. The quench is many orders of magnitude faster than any real melt's, and the glass has no hydrogen or pores, so a deposited film may be denser or lighter. This composition may crystallise or unmix when it is really melted. In tests r²SCAN-D3 lowered the potential's resting cells by 20 to 75 meV/atom, so the potential's structures are approximate.", "check_against_measurements": "None of these values has been checked against measurements.", "atoms_in_the_cell": {"Ge": 27, "Se": 30, "Si": 15, "Te": 7}, "shows_crystalline_order": false, "formation_energy_ev_per_atom": -0.122, "r2scan_gap_ev": 0.889, "r2scan_gap_without_tail_states_ev": 1.632, "hse06_gap_ev": 1.226, "hse06_gap_without_tail_states_ev": 2.017, "relaxation": {"converged": true, "steps": 14, "energy_change_ev": -1.804, "largest_force_left_ev_per_angstrom": 0.039}, "structure_from_the_learned_potential": {"cubic_cell_side_angstrom": 13.118, "positions_angstrom": {"Ge": [[4.675, 0.134, 7.797], [8.748, 2.168, 12.199], [10.363, 9.94, 5.572], [10.347, 7.418, 5.001], [7.809, 3.093, 5.243], [3.666, 10.187, 8.959], [12.437, 9.423, 9.463], [7.601, 3.144, 2.783], [7.156, 12.798, 1.035], [9.716, 4.764, 4.903], [6.195, 10.033, 3.754], [10.949, 10.771, 7.906], [5.492, 6.33, 0.392], [3.304, 0.3, 0.95], [6.376, 2.854, 12.212], [1.555, 9.06, 8.517], [5.401, 0.671, 12.716], [1.062, 8.795, 6.162], [5.898, 4.017, 1.233], [0.11, 0.374, 9.083], [6.095, 12.304, 10.826], [8.3, 8.757, 1.417], [12.453, 7.04, 6.272], [8.152, 10.921, 5.009], [8.518, 7.973, 9.314], [5.036, 10.927, 7.083], [0.486, 4.808, 5.967]], "Se": [[2.403, 2.589, 0.7], [11.089, 0.0, 7.793], [6.716, 4.756, 8.425], [7.382, 7.867, 7.105], [9.498, 4.559, 2.156], [2.343, 2.376, 5.686], [4.829, 5.262, 5.187], [0.12, 2.881, 9.224], [3.584, 3.201, 9.225], [12.178, 3.675, 12.857], [0.324, 7.113, 12.571], [11.786, 11.216, 3.948], [5.15, 8.904, 10.357], [8.665, 10.573, 8.985], [3.241, 8.148, 5.365], [10.698, 1.004, 2.082], [8.219, 0.268, 4.899], [11.031, 7.462, 2.64], [3.76, 7.761, 1.297], [1.353, 5.272, 3.718], [9.751, 2.909, 10.171], [12.291, 0.258, 11.379], [7.458, 7.389, 12.659], [6.287, 10.575, 1.375], [4.375, 5.426, 11.522], [4.763, 0.977, 2.9], [2.224, 6.803, 8.983], [1.816, 10.289, 12.251], [2.51, 11.861, 4.551], [1.144, 9.182, 2.481]], "Si": [[2.406, 8.092, 12.602], [4.093, 10.245, 5.021], [4.082, 2.349, 7.149], [5.817, 3.158, 9.833], [10.312, 2.852, 0.782], [12.02, 9.471, 2.311], [3.139, 4.0, 4.226], [12.911, 9.237, 11.853], [5.878, 3.714, 6.519], [3.986, 3.019, 2.246], [0.812, 10.354, 4.415], [3.54, 7.355, 10.742], [8.466, 0.874, 2.672], [11.85, 2.439, 10.939], [7.287, 10.145, 7.128]], "Te": [[3.255, 12.602, 9.949], [11.685, 3.128, 5.315], [8.742, 12.611, 12.046], [6.968, 7.571, 3.446], [11.283, 7.162, 8.71], [6.952, 0.976, 8.869], [11.169, 10.369, 0.144]]}}, "structure_relaxed_by_dft": {"cubic_cell_side_angstrom": 13.118, "positions_angstrom": {"Ge": [[4.906, 0.034, 7.863], [8.743, 2.279, 12.241], [10.053, 9.768, 5.477], [10.534, 7.342, 4.931], [7.627, 3.51, 4.99], [3.676, 10.238, 9.009], [12.378, 9.428, 9.358], [7.482, 3.391, 2.554], [7.082, 12.973, 1.201], [9.72, 4.878, 4.989], [6.269, 10.014, 3.801], [10.914, 10.762, 7.7], [5.476, 6.387, 0.272], [3.425, 0.098, 1.224], [6.326, 2.777, 12.253], [1.582, 9.065, 8.502], [5.349, 0.586, 12.698], [1.109, 8.804, 6.131], [5.638, 4.073, 1.137], [0.229, 0.448, 8.698], [6.464, 12.17, 11.008], [8.188, 8.764, 1.446], [12.61, 6.942, 6.183], [8.106, 11.252, 5.011], [8.499, 7.87, 9.147], [5.079, 10.839, 7.129], [0.646, 4.775, 6.425]], "Se": [[2.129, 2.249, 1.197], [11.216, 13.009, 7.225], [6.903, 4.618, 8.46], [7.456, 7.803, 6.897], [9.487, 4.649, 2.02], [2.497, 2.146, 5.753], [4.457, 5.342, 5.588], [0.129, 2.963, 9.222], [3.698, 2.972, 9.263], [12.281, 3.397, 12.88], [0.26, 7.189, 12.398], [11.72, 11.036, 3.978], [5.188, 8.898, 10.288], [8.698, 10.494, 8.923], [3.222, 8.242, 5.087], [10.611, 1.107, 2.272], [8.249, 1.143, 5.141], [10.852, 7.466, 2.533], [3.719, 7.764, 1.151], [1.144, 5.038, 3.958], [9.799, 2.89, 10.202], [12.389, 0.057, 11.002], [7.491, 7.382, 12.636], [6.157, 10.722, 1.478], [4.436, 5.411, 11.408], [4.963, 1.026, 3.109], [2.303, 6.779, 8.805], [1.817, 10.315, 12.161], [2.497, 11.918, 4.459], [1.062, 9.112, 2.466]], "Si": [[2.397, 8.091, 12.417], [4.127, 10.335, 4.992], [4.258, 2.197, 7.149], [5.931, 3.043, 9.85], [10.359, 2.857, 0.827], [11.961, 9.402, 2.246], [3.057, 3.952, 4.379], [12.893, 9.34, 11.787], [5.857, 3.84, 6.549], [3.882, 2.93, 2.4], [0.85, 10.333, 4.379], [3.579, 7.314, 10.595], [8.366, 1.136, 2.827], [11.904, 2.26, 10.871], [7.346, 10.094, 7.019]], "Te": [[3.335, 12.646, 9.892], [11.34, 3.487, 6.284], [8.854, 12.751, 12.263], [6.731, 7.473, 3.337], [11.351, 7.115, 8.656], [7.125, 0.842, 9.023], [11.102, 10.355, 0.099]]}}, "run_times": ["a learned potential's quench at 0.5 K/ps in LAMMPS, 4 melts to a run, 4 runs (400 to 401 atoms): 5,871 to 7,648 s each on 4 vCPUs (AMD EPYC).", "a learned potential's quench of 6 small cells in LAMMPS (80 atoms): 277 s on 4 vCPUs (AMD EPYC).", "r²SCAN-D3 relaxation, 6 runs (78 to 80 atoms): 104 to 204 s each on 16 vCPUs (AMD EPYC, Intel Xeon).", "r²SCAN-D3 single point, 6 runs (78 to 80 atoms): 8 to 19 s each on 16 vCPUs (AMD EPYC, Intel Xeon).", "HSE06 single point, 6 runs (78 to 80 atoms): 31 to 72 s each on 16 vCPUs (AMD EPYC, Intel Xeon)."]}